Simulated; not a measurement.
{"property": "segregation of a dopant, solute or vacancy to a planar fault", "host": "IrAl", "host_structure": "B2", "fault": "antiphase boundary on (1 1 0), with a shift of 1/2[1 -1 1]", "guest": "Mg on a site of Al", "series": ["Guests on sites of Al at the antiphase boundary on (1 1 0), with a shift of 1/2[1 -1 1] in B2 IrAl"], "definition": "A segregation energy is that of the cell with the guest at a site, less that with it at the reference, 11.7 Å from the fault's middle. A negative one means that the fault binds the guest. As the clean fault relaxed, its two sides moved 0.7 Å sideways from the ideal structure's.", "method": "r²SCAN, with plane waves and PAW, in a fixed periodic cell of 132 sites, in which the faults lie 23 Å apart and the guest 8.5 Å from its images. The learned potential PET-MAD, which knows no charge, relaxed 15 starts, with the guest or its neighbours pushed off each site. r²SCAN relaxed every atom, from each ideal site, keeping each start's symmetry. The plane waves faded out smoothly about a cutoff of 570 eV, with Gaussian smearing of 0.2 eV, and energies are taken to zero width. It was relaxed on 3×3×1 k-points, and its energy is on 9×8×2. The DFT code's search for lower electronic states ran on each final structure, on the coarser mesh, and included magnetic ones. PBEsol and RPBE repeated the main sites as single points on r²SCAN's structures, at 330 and 330 eV. The structures were scaled by 0.999 for PBEsol and 1.013 for RPBE, which brings the pure host to that functional's own volume. There is no spin–orbit coupling, and no vibration or temperature. Neighbours are listed out to 3.16 Å, or to 1.22 times the nearest one's distance if that is more.", "known_errors": "These segregation energies haven't been checked against measurements. Wider or longer cells, or denser k-meshes, moved the energies of ten substitutional solutes in nonmagnetic elemental metals by 0.005 eV (5%) on average, and at most by 0.02. Larger cells weren't tried in compounds. A search with three times the starts and no symmetry changed one of 13 cases drawn at random, none of them an interstitial, by over 0.01 eV. That was Ni in TiN, by 0.06, which can leave its site in several directions. A metal's expansion is an estimate, corrected by the finer mesh's stress and a guessed stiffness, and can differ by 0.05 Å from its relaxed structure's.", "doubts": ["Some of these results are doubtful; see the notes after them."], "segregation_energy_on_the_site_nearest_the_fault's_middle_eV": {"r2SCAN": 0.688, "PBEsol": 0.635, "RPBE": 0.596}, "agreement": "The methods agree on the sign. They span 0.092, or 14% of their mean size.", "lowest_site_near_the_fault": {"height_ang": 5.33, "segregation_energy_eV": {"r2SCAN": 0.28, "PBEsol": 0.259, "RPBE": 0.247}}, "sites": [{"height_ang": 1.06, "segregation_energy_eV": {"r2SCAN": 0.688, "PBEsol": 0.635, "RPBE": 0.596}, "r2SCAN": {"without_the_guest": {"neighbours_ang": "1 Ir at 2.554, 2 Ir at 2.563, 2 Ir at 2.625, 2 Ir at 2.670, 2 Al at 2.826, 1 Al at 2.950, 2 Al at 2.994, 1 Al at 3.061", "bader_charge_e": 2.23}, "neighbours_ang": "3 Ir at 2.628, 2 Ir at 2.675, 2 Ir at 2.698, 2 Al at 2.827, 1 Al at 2.919, 2 Al at 2.979, 1 Al at 3.035", "move_off_the_site_ang": 0.01, "bader_charge_e": 1.62, "segregation_on_the_coarser_mesh_eV": 0.684}}, {"height_ang": 3.19, "segregation_energy_eV": {"r2SCAN": 0.55, "PBEsol": 0.512, "RPBE": 0.484}, "r2SCAN": {"without_the_guest": {"neighbours_ang": "2 Ir at 2.535, 2 Ir at 2.590, 2 Ir at 2.597, 2 Ir at 2.641, 1 Al at 2.950, 2 Al at 2.994, 1 Al at 2.999, 1 Al at 3.018, 1 Al at 3.061", "bader_charge_e": 2.32}, "neighbours_ang": "2 Ir at 2.612, 4 Ir at 2.634, 2 Ir at 2.666, 1 Al at 2.933, 2 Al at 2.970, 1 Al at 2.973, 1 Al at 2.987, 1 Al at 3.058", "move_off_the_site_ang": 0.02, "bader_charge_e": 1.64, "segregation_on_the_coarser_mesh_eV": 0.536}}, {"height_ang": 5.33, "segregation_energy_eV": {"r2SCAN": 0.28, "PBEsol": 0.259, "RPBE": 0.247}, "r2SCAN": {"without_the_guest": {"neighbours_ang": "2 Ir at 2.547, 4 Ir at 2.593, 2 Ir at 2.616, 3 Al at 2.993, 1 Al at 2.999, 1 Al at 3.005, 1 Al at 3.018", "bader_charge_e": 2.33}, "neighbours_ang": "2 Ir at 2.607, 4 Ir at 2.633, 2 Ir at 2.650, 1 Al at 2.966, 3 Al at 2.975, 1 Al at 2.986, 1 Al at 3.005", "move_off_the_site_ang": 0.01, "bader_charge_e": 1.64, "segregation_on_the_coarser_mesh_eV": 0.28}}, {"height_ang": 9.57, "segregation_energy_eV": {"r2SCAN": 0.027}, "r2SCAN": {"without_the_guest": {"neighbours_ang": "2 Ir at 2.579, 6 Ir at 2.593, 4 Al at 2.994, 2 Al at 3.000", "bader_charge_e": 2.33}, "neighbours_ang": "2 Ir at 2.625, 6 Ir at 2.635, 5 Al at 2.976, 1 Al at 2.984", "move_off_the_site_ang": 0.0, "bader_charge_e": 1.64, "segregation_on_the_coarser_mesh_eV": 0.029}}, {"height_ang": 11.69, "role": "the reference", "stands_at_eV": 0.0, "r2SCAN": {"without_the_guest": {"neighbours_ang": "4 Ir at 2.588, 4 Ir at 2.593, 4 Al at 2.993, 2 Al at 2.998", "bader_charge_e": 2.33}, "neighbours_ang": "8 Ir at 2.632, 4 Al at 2.975, 2 Al at 2.979", "move_off_the_site_ang": 0.0, "bader_charge_e": 1.64}}], "relaxation_volume_at_the_reference_from_the_cell's_pressure_r2SCAN_ang3": 1.0, "clean_fault_r2SCAN": {"energy_mJ_per_m2": 576, "expansion_along_the_normal_ang": 0.19, "volume_for_each_site_ang3": 13.52}, "perfect_crystal_r2SCAN": {"space_group": "Pm-3m (221)", "unstrained_cell_to_which_the_indices_refer": {"a_ang": 2.994, "b_ang": 2.994, "c_ang": 2.994, "alpha": 90.0, "beta": 90.0, "gamma": 90.0}, "bulk_modulus_at_fixed_shape_and_sites_GPa": 250}, "structures_r2SCAN": {"about": "The atoms are those nearest the guest, in Å from it, with z along the fault's normal.", "cell_ang": [[0.0, 8.467, 0.0], [-8.981, 0.0, 0.0], [-1.497, 0.723, 23.471]], "at_a_height_of_1.06_ang": ["Mg 0.000 0.000 0.000", "Ir -1.542 -2.126 0.073", "Ir 1.542 -2.126 0.073", "Ir -0.003 1.164 -2.359", "Ir 1.529 2.193 0.067", "Ir -1.530 2.193 0.066", "Ir 1.517 -0.084 2.230", "Ir -1.517 -0.084 2.230", "Al 1.493 -0.937 -2.208", "Al -1.498 -0.937 -2.208", "Al -0.001 2.021 2.106", "Al 2.979 -0.003 0.007", "Al -2.979 -0.003 0.007", "Al 0.000 -2.190 2.101", "Ir -0.002 -3.084 -2.298", "Ir 2.978 1.143 -2.286", "Ir -2.984 1.143 -2.286", "Al 2.990 2.032 2.131", "Al -2.991 2.032 2.130", "Al 0.000 -4.231 0.001", "Al 1.490 3.304 -2.216", "Al -1.496 3.305 -2.216", "Al 0.000 -0.100 4.266", "Al 2.994 -2.205 2.137", "Al -2.995 -2.204 2.137", "Ir -0.003 -0.857 -4.430", "Al 1.500 1.269 -4.358", "Al -1.505 1.269 -4.358"], "at_the_reference": ["Mg 0.000 0.000 0.000", "Ir 1.519 -0.002 2.148", "Ir -1.519 0.002 -2.148", "Ir -1.520 -0.002 2.148", "Ir 1.520 0.002 -2.148", "Ir 1.519 -2.151 0.000", "Ir 1.519 2.151 0.000", "Ir -1.519 -2.151 0.000", "Ir -1.519 2.151 0.000", "Al 2.974 0.000 0.000", "Al -2.974 0.000 0.000", "Al 0.000 -2.101 -2.108", "Al 0.000 2.101 2.108", "Al 0.000 -2.106 2.108", "Al 0.000 2.106 -2.108", "Al 2.993 -2.115 -2.120", "Al 2.992 2.115 2.120", "Al -2.992 -2.115 -2.120", "Al -2.993 2.115 2.120", "Al 0.000 4.234 0.000", "Al 2.992 -2.119 2.120", "Al -2.992 2.119 -2.120", "Al 2.993 2.119 -2.120", "Al -2.993 -2.119 2.120", "Al -0.001 -0.006 4.242", "Al 0.001 0.006 -4.242"]}, "notes_on_the_results": {"doubts": ["The two farthest sites differ by 0.027 eV, or 4% of the largest energy near the fault, so the reference is that uncertain."]}, "run_times": ["r²SCAN relaxation of the perfect crystal, in the DFT code (2 atoms): 17 s on 8 vCPUs (AMD EPYC).", "a search of a boundary's structures on the learned potential PET-MAD (22 atoms): 32 s on 16 vCPUs (AMD EPYC).", "r²SCAN relaxation of a fault, with single points of it and of the perfect crystal, in the DFT code (22 atoms): 722 s on 16 vCPUs (AMD EPYC).", "a search of a guest's sites and forms on the learned potential PET-MAD (132 atoms): 60 s on 16 vCPUs (AMD EPYC).", "r²SCAN runs of the wide cell without a guest, in the DFT code, 2 runs (132 atoms): 573 to 1,190 s each on 16 vCPUs (Intel Xeon, Intel Xeon 6975P-C).", "r²SCAN relaxation and single point of a guest at one site, in the DFT code, 4 runs (132 atoms): 994 to 1,381 s each on 32 vCPUs (AMD EPYC 9755, Intel Xeon).", "r²SCAN relaxation and single point of a guest at one site, in the DFT code (132 atoms): 2,225 s on 16 vCPUs (Intel Xeon).", "PBEsol search for the perfect crystal's volume, in the DFT code (2 atoms): 5 s on 8 vCPUs (AMD EPYC).", "PBEsol single points on r²SCAN's structures, in the DFT code, 4 runs (132 atoms): 622 to 1,038 s each on 16 vCPUs (Intel Xeon, Intel Xeon 6975P-C).", "RPBE search for the perfect crystal's volume, in the DFT code (2 atoms): 6 s on 8 vCPUs (AMD EPYC).", "RPBE single points on r²SCAN's structures, in the DFT code, 4 runs (132 atoms): 634 to 834 s each on 16 vCPUs (AMD EPYC 9755, Intel Xeon, Intel Xeon 6975P-C)."]}